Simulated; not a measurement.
{"formula": "Mg3Ir2H12", "space_group": "Cm", "property": "orbital make-up of the electronic states", "method": {"name": "r²SCAN, with Löwdin's projections of the states", "program": "our DFT code", "known_error": "In our tests on 61 crystals, our DFT code and VASP agreed within 0.05 eV on a centre and 1 point on a share nine times in ten, but another choice of orbitals often changes a share by 10 to 60% of itself, and typically moves a centre by 0.1 eV, or by 0.3 for an early metal's d and 0.7 for a metal's p."}, "notes": ["Our DFT code projects the states on free atoms' orbitals, made orthogonal by Löwdin's method, and our own script averages over energy, so counts and shares are approximate.", "A shell's centre is the mean energy of the middle 80% of its filled states, over all its element's atoms, and its marks are the means around their 10% and 90% points. Its count includes its share of the bonds, so a formally empty shell has one too.", "Energies are from the valence-band top, and states are counted down to −12 eV. A shell may have gaps between its marks, so its centre is a mean and needn't be a level. Weight in a distant band can pull a mark far out, and the centre too.", "The shares of the highest filled and the lowest empty state are means over any states that are degenerate with them. Those within 0.3 eV can differ, since a flatter band nearby can outweigh that state.", "The rest of the states lies in shells that aren't named, such as most elements' outer s, or in no orbital, as between the atoms. Most metals' empty p shells aren't projected on, so their neighbours' counts and shares take in part of that weight.", "These states are calculated without spin–orbit coupling, which would split Ir 5d.", "The remaining notes are on the crystal's structure and ground state.", "The gap in r²SCAN is typically 20 to 30% too narrow, by our tests."], "values": {"filled_shells": {"Ir 5d": {"electrons_per_atom": 8.2, "centre_eV": -1.82, "lower_mark_eV": -4.8, "upper_mark_eV": -0.3}, "H 1s": {"electrons_per_atom": 1.3, "centre_eV": -2.91, "lower_mark_eV": -6.2, "upper_mark_eV": -0.4}}, "shares_within_0.3_eV_of_the_valence_band_top_percent": {"Ir 5d": 52, "H 1s": 45, "the rest": 3}, "shares_within_0.3_eV_of_the_conduction_band_bottom_percent": {"H 1s": 46, "Ir 5d": 39, "the rest": 15}, "shares_of_the_highest_filled_state_percent": {"H 1s": 84, "Ir 5d": 12, "the rest": 4}, "shares_of_the_lowest_empty_state_percent": {"H 1s": 45, "Ir 5d": 42, "the rest": 13}}, "structure": {"cell": {"a": 8.06, "b": 4.666, "c": 8.211, "beta": 109.29}, "sites": [["Mg", "2a", 0, 0, 0], ["Mg", "2a", 0.24, 0, 0.7197], ["Mg", "2a", 0.475, 0, 0.4236], ["Ir", "2a", 0.359, 0, 0.0733], ["Ir", "2a", 0.8617, 0, 0.5899], ["H", "2a", 0.2356, 0, 0.1995], ["H", "2a", 0.4983, 0, 0.9656], ["H", "2a", 0.7139, 0, 0.6886], ["H", "2a", 1.0017, 0, 0.4808], ["H", "4b", 0.2376, 0.2558, 0.9531], ["H", "4b", 0.2471, 0.2583, 0.4511], ["H", "4b", 0.4795, 0.2452, 0.2058], ["H", "4b", 0.4771, 0.2502, 0.7206]], "relaxed_in": "r²SCAN", "starting_structure": "a guess, made by putting other elements into another crystal's structure, and relaxing or resizing it with learned potentials"}, "ground_state": {"method": "r²SCAN", "program": "our DFT code", "energy_above_hull_meV_per_atom": 0, "magnetic_order": "none"}, "run_times": {"this_property": ["Our DFT code, r²SCAN single point with density of states (17 atoms, 7×7×7 k-mesh, 15×15×15 k-mesh for the density of states): 54 s on 16 vCPUs (AMD EPYC)."]}}